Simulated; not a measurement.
{"property": "nucleation of a metal on a surface: a small cluster, flat against heaped", "metal": "Cu", "atoms": 2, "substrate": "α-cristobalite SiO₂(101) with 4.9 F per nm²", "series": ["Cu clusters on α-cristobalite SiO₂(101) with 4.9 F per nm², by the number of atoms", "Clusters of 2 atoms on α-cristobalite SiO₂(101) with 4.9 F per nm², by the metal", "Clusters of 2 Cu atoms, by the substrate"], "slab": "The slab was cut from the bulk crystal, with two sheets of tetrahedra. Its lowest layers are held at the bulk's places, and their cut bonds are capped with H. Its top was annealed with the learned potential PET-MAD-S 1.6, and r²SCAN+rVV10 then chose among several forms. Its cell has 104 atoms.", "method": "Plane-wave PAW DFT, with a dipole correction, a 2×2 k-mesh and 0.03 eV of Gaussian smearing, from which the energies are extrapolated to none. r²SCAN+rVV10 (cutoff 570 eV) chose the structures. PBEsol (510 eV) and rev-vdW-DF2 (510 eV) relaxed those again wherever they give a value, with no wider search. All are on r²SCAN+rVV10's lattice. HSE06+D3(BJ) (510 eV) gives single points on r²SCAN+rVV10's structures. In the DFT code each final energy had a search for lower electronic states with collinear spins, which doesn't try every magnetic order. There is no spin–orbit, zero-point or thermal term, and no vibrations were calculated. The free atom is in each method's lowest state, which needn't be the real atom's.", "search": "The learned potentials PET-MAD-S v1.6.0 and PET-OMat-S v1.0.0 (with D3) and a third one relaxed 350 random, grown and altered starts, and any that split or came within 4.3 Å of its periodic image was dropped. r²SCAN+rVV10 at 450 eV on a 1×1 k-mesh shifted off Γ began to relax 16 of their low structures, and went on with 8, of which 3 had the full settings. A potential also chose some of the relaxations' steps, but every structure here ends on DFT's own forces (at most 0.06 eV/Å, or 0.08 in the other relaxed methods).", "definitions": "A cluster is heaped if an atom sits on top of others, or stands over 1.2 Å above one and clearly further from the slab, so an upright one counts. Any other is called flat, and can be tilted, puckered or even three-dimensional. Either may be a saddle. One under which a bond of the slab has parted counts apart, as reacted. Reactions, alloying and defects weren't searched for. But for their difference, the energies are of the lower of flat and heaped, and a positive binding is a gain.", "known_errors": "This method missed our own marks against measurements. In r²SCAN+rVV10, dimers' binding on metals had a median error of 47% (0.09 eV; always guessing the measured median gives 34%), too strong in 6 of 14, with the right sign in 10 of 11 changes over 0.1 eV. Lone atoms' binding, nearly all on metals, had a median error of 26% (0.53 eV; always guessing the measured median gives 15%), too strong in 21 of 26, with the right sign in 48 of 62 changes over 0.1 eV. Whether the flat cluster of six is the lower gave the observed wetting in 50 of 59 pairs, and wrongly said 'wets' in 9 and 'does not wet' in 0, while guessing that metals alone are wetted gets 50. No nitride, silica or passivated face was among these. A search of twice the effort from another seed, on 25 random pairs of this sort, ended over 0.1 eV lower for 8 of 129 structures and as much higher for 1 (by at most 1.2 eV, or 11% of that one's binding against free atoms). It found 6 forms that the first hadn't, and missed 3. With a denser mesh (and a metal one layer thicker) or a wider sheet, the binding per atom of 12 clusters of four against free atoms moved by at most 0.09 eV (2%). Heaped less flat moved by at most 0.11 eV (10% of its mean size), but for one case whose new search missed the lowest heap, by 2.0 eV.", "energies_eV": {"heaped less flat, for the whole cluster (positive if flat is lower)": {"r²SCAN+rVV10": -0.11, "PBEsol": -0.13, "rev-vdW-DF2": -0.06, "HSE06+D3(BJ)": -0.04}, "binding per atom, against lone adatoms": {"r²SCAN+rVV10": 1.23, "PBEsol": 1.34, "rev-vdW-DF2": 1.15, "HSE06+D3(BJ)": 0.96}, "binding of the last atom, against a lone adatom": {"r²SCAN+rVV10": 2.47, "PBEsol": 2.69, "rev-vdW-DF2": 2.31, "HSE06+D3(BJ)": 1.93}, "energy per atom over the bulk metal": {"r²SCAN+rVV10": 2.67, "PBEsol": 2.65, "rev-vdW-DF2": 2.3}, "binding per atom, against free atoms": {"r²SCAN+rVV10": 1.46, "PBEsol": 1.43, "rev-vdW-DF2": 1.3, "HSE06+D3(BJ)": 1.18}}, "agreement_on_the_sign": {"heaped less flat, for the whole cluster (positive if flat is lower)": "too close to tell, as a value is within 0.05 eV of zero", "binding per atom, against lone adatoms": "all 4 methods agree"}, "structures_in_r²SCAN+rVV10": {"surface_cell_ang": [[12.86, 0.0], [-2.05, 12.69]], "flat": {"shape": "a line", "raised_atoms": 0, "distances_between_neighbours_ang": [2.18], "each_atom's_nearest_in_the_slab_ang": ["F 3.04, F 3.30, O 3.41", "F 2.21"], "heights_over_the_clean_slab's_highest_atom_but_H_ang": [1.32, 0.74], "largest_move_of_a_slab_atom_but_H_ang": 0.07, "bader_charge_e": 0.09, "atoms'_Hirshfeld_moments_muB": [0.0, 0.0], "moment_of_the_cell_muB": 0.0, "highest_filled_and_lowest_empty_level_on_the_mesh_from_the_vacuum_eV": [-4.87, -2.58], "binding_within_the_cluster_lifted_off_and_frozen_eV": 2.26, "binding_of_that_frozen_cluster_to_the_slab_eV": 0.55, "distance_to_its_periodic_image_ang": 11.6, "atoms_from_its_middle_ang": ["Cu -0.66 -0.82 0.29", "Cu 0.66 0.82 -0.29"], "nearest_slab_atoms_ang": ["F 1.83 2.27 -1.47", "F 0.06 -3.47 -1.02", "Si 1.82 1.71 -2.97", "O 0.32 1.38 -3.43", "F -3.64 -0.27 -1.02"]}, "heaped": {"shape": "a line", "raised_atoms": 1, "distances_between_neighbours_ang": [2.18], "each_atom's_nearest_in_the_slab_ang": ["O 2.09", "F 3.43"], "heights_over_the_clean_slab's_highest_atom_but_H_ang": [0.11, 1.47], "largest_move_of_a_slab_atom_but_H_ang": 0.14, "bader_charge_e": 0.07, "atoms'_Hirshfeld_moments_muB": [0.0, 0.0], "moment_of_the_cell_muB": 0.0, "highest_filled_and_lowest_empty_level_on_the_mesh_from_the_vacuum_eV": [-4.82, -2.51], "binding_within_the_cluster_lifted_off_and_frozen_eV": 2.26, "binding_of_that_frozen_cluster_to_the_slab_eV": 0.66, "distance_to_its_periodic_image_ang": 11.5, "atoms_from_its_middle_ang": ["Cu -0.74 0.43 -0.68", "Cu 0.74 -0.43 0.68"], "nearest_slab_atoms_ang": ["O -2.00 1.19 -2.17", "O 0.40 1.42 -3.24", "F -3.65 -0.22 -0.78", "Si -1.08 2.04 -3.22", "Si -3.38 0.30 -2.23", "O -0.94 -2.03 -2.65", "F 1.90 2.40 -1.30"]}}, "states_in_HSE06+D3(BJ)": {"flat": {"moment_of_the_cell_muB": 0.0, "highest_filled_and_lowest_empty_level_on_the_mesh_from_the_vacuum_eV": [-5.59, -2.2]}, "heaped": {"moment_of_the_cell_muB": 0.0, "highest_filled_and_lowest_empty_level_on_the_mesh_from_the_vacuum_eV": [-5.49, -2.19]}, "clean slab": {"band_edges_from_the_vacuum_on_a_2x2_mesh_through_Gamma_eV": [-10.29, -2.06]}, "D3's_part_of_heaped_less_flat_which_can_jump_with_coordination_eV": -0.04}, "lone_adatom": {"binding_against_the_free_atom_eV": {"r²SCAN+rVV10": 0.23, "PBEsol": 0.08, "rev-vdW-DF2": 0.14, "HSE06+D3(BJ)": 0.22}, "in_r²SCAN+rVV10": {"each_atom's_nearest_in_the_slab_ang": ["O 3.00, O 3.19, O 3.27, O 3.28, F 3.31"], "heights_over_the_clean_slab's_highest_atom_but_H_ang": [0.54], "largest_move_of_a_slab_atom_but_H_ang": 0.03, "bader_charge_e": 0.08, "atoms'_Hirshfeld_moments_muB": [0.8], "moment_of_the_cell_muB": 1.0, "highest_filled_and_lowest_empty_level_on_the_mesh_from_the_vacuum_eV": [-5.29, -3.85]}}, "free_atom's_unpaired_electrons": {"r²SCAN+rVV10": 1.0, "PBEsol": 1.0, "rev-vdW-DF2": 1.0, "HSE06+D3(BJ)": 1.0}, "bulk_metal_cohesive_energy_eV": {"r²SCAN+rVV10": 4.14, "PBEsol": 4.08, "rev-vdW-DF2": 3.6}, "clean_slab_in_r²SCAN+rVV10": {"band_edges_from_the_vacuum_on_a_2x2_mesh_through_Gamma_eV": [-9.39, -2.32]}, "run_times": ["relaxations with a learned potential, and not DFT, 6 runs (105 to 106 atoms): 1 to 15 s each on one shared H100.", "search for a cluster's structures on the learned potential PET-MAD-S v1.6.0, 2 runs (105 to 106 atoms): 303 to 571 s each on 8 vCPUs (AMD EPYC).", "search for a cluster's structures on the learned potential PET-OMat-S v1.0.0, 2 runs (105 to 106 atoms): 205 to 394 s each on 8 vCPUs (Intel Xeon).", "r²SCAN+rVV10 points of a first look at a cluster, in the DFT code, 9 runs (105 to 106 atoms): 103 to 305 s each on 8 vCPUs (AMD EPYC, Intel Xeon).", "r²SCAN+rVV10 points of a first look at a cluster (first steps chosen on PET-MAD-S v1.6.0, corrected to them), in the DFT code, 8 runs (105 to 106 atoms): 112 to 458 s each on 8 vCPUs (AMD EPYC, Intel Xeon).", "r²SCAN+rVV10 points of a first look at a cluster (first steps chosen on PET-OMat-S v1.0.0, corrected to them), in the DFT code, 7 runs (105 to 106 atoms): 130 to 254 s each on 8 vCPUs (AMD EPYC, Intel Xeon).", "r²SCAN+rVV10 points that relax a cluster (first steps chosen on PET-MAD-S v1.6.0, corrected to them), in the DFT code, 4 runs (105 to 106 atoms): 66 to 1,038 s each on 8 vCPUs (Intel Xeon).", "r²SCAN+rVV10 points that relax a cluster, in the DFT code, 8 runs (105 to 106 atoms): 80 to 330 s each on 8 vCPUs (AMD EPYC, Intel Xeon).", "r²SCAN+rVV10 points that relax a cluster, with the search for lower states, in the DFT code, 4 runs (105 to 106 atoms): 205 to 550 s each on 16 vCPUs (AMD EPYC, Intel Xeon).", "r²SCAN+rVV10 points that relax a cluster, with the search for lower states (first steps chosen on PET-MAD-S v1.6.0, corrected to them), in the DFT code (106 atoms): 701 s on 16 vCPUs (Intel Xeon).", "PBEsol points that relax a cluster, with the search for lower states, in the DFT code, 2 runs (105 to 106 atoms): 141 to 204 s each on 16 vCPUs (Intel Xeon).", "rev-vdW-DF2 points that relax a cluster, with the search for lower states, in the DFT code, 2 runs (105 to 106 atoms): 290 to 309 s each on 16 vCPUs (AMD EPYC, Intel Xeon).", "HSE06+D3(BJ) single point of a cluster on its slab, with the search for lower states, in the DFT code, 3 runs (105 to 106 atoms): 42 to 48 s each on one H200.", "r²SCAN+rVV10 single points of a cluster lifted off its slab, with the search for lower states, in the DFT code, 2 runs (2 atoms): 56 to 113 s each on 8 vCPUs (Intel Xeon).", "PBEsol points that relax a cluster, with the search for lower states (first steps chosen on PET-MAD-S v1.6.0, corrected to them), in the DFT code (106 atoms): 172 s on 16 vCPUs (AMD EPYC).", "rev-vdW-DF2 points that relax a cluster, with the search for lower states (first steps chosen on PET-MAD-S v1.6.0, corrected to them), in the DFT code (106 atoms): 344 s on 16 vCPUs (Intel Xeon).", "r²SCAN+rVV10 relaxation of a clean slab (104 atoms): 128 s on 16 vCPUs (AMD EPYC).", "test of whether clusters break a slab's bonds, on the learned potential PET-MAD-S v1.6.0 (108 atoms): 250 s on 4 vCPUs (AMD EPYC).", "test of whether clusters break a slab's bonds, on the learned potential PET-OMat-S v1.0.0 (108 atoms): 229 s on 4 vCPUs (AMD EPYC).", "drawing of a cluster's random starts, 14 runs (105 to 110 atoms): 2 to 4 s each on 4 vCPUs (AMD EPYC).", "PBEsol relaxation of a clean slab, 2 runs (104 atoms): 28 to 77 s each on 16 vCPUs (AMD EPYC).", "rev-vdW-DF2 relaxation of a clean slab, 2 runs (104 atoms): 52 to 108 s each on 16 vCPUs (AMD EPYC).", "r²SCAN+rVV10 single point of a clean slab, with the search for lower states, in the DFT code (104 atoms): 101 s on 16 vCPUs (AMD EPYC).", "r²SCAN+rVV10 states of a free atom in the DFT code (1 atoms): 40 s on 8 vCPUs (AMD EPYC).", "r²SCAN+rVV10 relaxation of a bulk metal in the DFT code (1 atoms): 10 s on 8 vCPUs (AMD EPYC).", "r²SCAN+rVV10 single point of a clean slab, for its band edges, in the DFT code (104 atoms): 9 s on one H200.", "PBEsol single point of a clean slab, with the search for lower states, in the DFT code (104 atoms): 59 s on 16 vCPUs (AMD EPYC).", "PBEsol states of a free atom in the DFT code (1 atoms): 11 s on 8 vCPUs (AMD EPYC).", "PBEsol relaxation of a bulk metal in the DFT code (1 atoms): 8 s on 8 vCPUs (AMD EPYC).", "rev-vdW-DF2 single point of a clean slab, with the search for lower states, in the DFT code (104 atoms): 75 s on 16 vCPUs (AMD EPYC).", "rev-vdW-DF2 states of a free atom in the DFT code (1 atoms): 20 s on 8 vCPUs (AMD EPYC).", "rev-vdW-DF2 relaxation of a bulk metal in the DFT code (1 atoms): 8 s on 8 vCPUs (AMD EPYC).", "HSE06+D3(BJ) single point of a clean slab, with the search for lower states, in the DFT code (104 atoms): 43 s on one H200.", "HSE06+D3(BJ) states of a free atom in the DFT code (1 atoms): 29 s on 8 vCPUs (AMD EPYC).", "HSE06+D3(BJ) single point of a clean slab, for its band edges, in the DFT code (104 atoms): 10 s on one H100."]}